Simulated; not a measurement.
{"what": "One Ar atom of 50 eV hits bare Si₀.₅Ge₀.₅(100), with buckled dimers (p(2×2)), at 55° from the normal, as an ion from a plasma would", "aimed_at": "point 1 of an evenly scattered sequence, travelling at 198° from the x axis", "series": "Other records change one of the energy, the projectile, the angle, the aim and the surface.", "method": "Born–Oppenheimer dynamics on r²SCAN forces from plane-wave PAW DFT in VASP, at a cutoff of 400 eV, with the PAW files Si_GW, Ge_d, H_GW and Ar_GW, the Γ point, Gaussian smearing of 0.08 eV and no dipole correction. Our script moved the atoms by velocity Verlet, with a varying time step. The slab was relaxed in r²SCAN, to forces of 0.04 eV/Å, and starts at rest, with no thermal or zero-point motion. The Ar arrives as a neutral atom with 50 eV far from the surface, and stands for an ion that has been neutralised on its way in. The atoms at the slab's back are on weak springs, with friction and a mass of at least 16 daltons, so that they take up the shock as a deep solid would. Atoms over 6.3 Å to the side of the first contact have a weaker friction, which takes up what would have spread sideways, unless the projectile has touched them or they're off their sites. Spin-polarised states are tried as atoms come loose. They're also tried every 70 steps while a bond is broken. From 222 fs on, up to 32 more trials come every four steps while a recoil of B, C, N, O, S, Se, Mo or W that has been torn from its bonds has no moment, or has come back with a high spin (when a lower one is tried), and up to 20 of them every ten steps while a bond is broken and there's no spin. A torn recoil counts as loose. If a trial's state is lower, and the atom or group that gains the moment is loose, that gets the difference back as motion, having been pulled back by too high a state. Otherwise the difference is lost. Whatever comes clear of the slab is taken out of the cell, and its energy is corrected for the rest of its way by calculating it and the slab apart. The run ends 60 fs after the last atom had 1 eV or was on its way out, or at a limit of time or steps. It goes on for up to 510 fs after the hardest collision while a halogen, or a projectile heavier than He, is driven in and most of the energy is potential, since it may then rebound. This one first stopped at 222 fs, and was continued in case a displaced atom had been slow only at its turning point. If a bond has changed, an atom other than H is over 2 Å from its place, or the slab has gained or lost an atom, it's then relaxed with its back held, which is a sudden quench.", "surface": "The slab was cut from the bulk crystal, with 7 atomic layers and an H-capped back. The lowest 2 layers and their H are held. The alloy is one random arrangement, with each layer half Ge and every dimer Si–Ge, whereas Ge gathers at a real face. For this impact it was repeated sideways, to 2 times the area. The cell is Ge₅₆Si₅₆H₃₂, over 245 Å², and 9.5 Å thick. Here only 64 atoms count as its back, and the rest are free.", "known_errors": "This is one trajectory, and no yield or mean. The first collision changes smoothly with the aim and the energy, but what leaves and what damage stays can change wholly with a shift of a few tenths of an Å, as a real surface's vibrations would bring. The surface is undamaged, where one under a plasma is soon disordered. The electrons stay in their ground state, so an ion's neutralisation energy and any heating of the electrons are left out. Along the part of its path that lies no more than 1 Å outside the slab, Lindhard and Scharff's formula puts the projectile's loss to them at 2.6 eV (5% of its energy), which is only a rough guide for so slow an atom. The usual cells' sizes and frictions were tested with the learned potential NEP89 and a ZBL repulsion, on 780 impacts of Ar at 25 to 75 eV on 13 surfaces, against cells of about 800 to 1,500 atoms, which for the amorphous ones were wider but no deeper. The projectile's fate was the same in 97%, and the energy that it kept differed by a mean 0.4% of the impact's. Where either cell lost an atom off its top, both lost as many in about 70%. The counts of broken bonds differed by 28% of their mean. This sort of impact hasn't been checked against measurements.", "depths": "Depths count down from the host's top, which is the highest atom of its own elements in the slab at rest, outside any loose molecule, and are negative above that. Bonds are judged by distance.", "first_atoms_near_the_line_of_flight_in_r²SCAN": [{"atom": "Ge", "depth_Å": 0.0, "off_the_line_by_Å": 1.65, "bonded_to": "2 Ge and 1 Si", "its_shortest_bond_Å": 2.46, "Bader_charge_e": 0.07}, {"atom": "Ge", "depth_Å": 1.46, "off_the_line_by_Å": 1.99, "bonded_to": "3 Ge and 1 Si", "its_shortest_bond_Å": 2.35, "Bader_charge_e": -0.14}, {"atom": "Si", "depth_Å": 0.94, "off_the_line_by_Å": 0.79, "bonded_to": "2 Ge and 1 Si", "its_shortest_bond_Å": 2.33, "Bader_charge_e": 0.03}, {"atom": "Ge", "depth_Å": 0.01, "off_the_line_by_Å": 1.76, "bonded_to": "1 Ge and 2 Si", "its_shortest_bond_Å": 2.45, "Bader_charge_e": 0.02}], "outcome_in_r²SCAN": "The Ar is reflected, and keeps 34.95 eV (69.9% of its energy). Nothing else leaves within 555 fs. Once relaxed, atoms of the slab that have moved by over 1 Å: 1 Ge and 1 Si (the deepest began 0.9 Å beneath the host's top). The furthest move is 2.27 Å. Bonds between its remaining atoms that are broken: 2 Ge–Si, 1 Ge–Ge and 1 Si–Si. New ones: 4 Ge–Si, 2 Si–Si and 1 Ge–Ge (2.38 to 2.71 Å).", "the_trajectory_in_r²SCAN": {"fs": 555, "steps": 272, "the_projectile's_greatest_depth_Å": -0.49, "its_closest_approaches_Å": {"Ge": 1.83, "Si": 1.63}, "falls_to_a_lower_electronic_state": ["0.04 eV at 66 fs", "0.04 eV at 378 fs"], "what_came_clear": [{"what": "Ar", "through": "the top", "clear_after_fs": 121, "kinetic_energy_far_away_eV": 34.95, "degrees_from_the_normal": 61, "turned_by_degrees": 65, "cost_of_the_rest_of_its_way_when_taken_out_eV": 0.01}], "greatest_kinetic_energy_of_one_of_the_slab's_atoms_eV": {"Si": {"in_the_trajectory": 6.4, "from_a_head-on_collision_of_two_free_atoms": 48.48}, "Ge": {"in_the_trajectory": 2.2, "from_a_head-on_collision_of_two_free_atoms": 45.79}}, "where_the_energy_is_at_the_end_eV": {"the_motion_of_all_that_left": 34.95, "the_motion_of_all_that_stayed": 3.35, "potential_energy": 5.9, "taken_up_by_friction": 5.92, "lost_in_changes_of_electronic_state": 0.08, "lost_by_the_total's_error": -0.19}, "some_steps": {"columns": ["fs", "the projectile's depth, Å", "its kinetic energy, eV", "its nearest atom, Å", "the slab's kinetic energy, eV", "the potential energy, eV"], "rows": [[0.8, -3.2, 50.0, "Ge 3.86", 0.0, 0.0], [5.0, -2.83, 49.92, "Ge 3.28", 0.0, 0.09], [9.2, -2.46, 49.45, "Ge 2.74", 0.0, 0.57], [13.4, -2.09, 47.96, "Ge 2.27", 0.02, 2.06], [17.8, -1.73, 45.28, "Ge 1.93", 0.17, 4.59], [22.2, -1.42, 43.32, "Ge 1.83", 0.84, 5.9], [26.7, -1.15, 44.19, "Ge 2.04", 1.68, 4.18], [31.1, -0.93, 45.05, "Ge 2.46", 2.01, 2.99], [42.9, -0.51, 35.87, "Si 1.63", 3.53, 10.73], [50.1, -0.54, 31.69, "Ge 1.85", 8.47, 9.95], [75.9, -1.44, 32.1, "Ge 2.13", 8.5, 9.37], [96.2, -2.69, 34.91, "Ge 3.61", 8.04, 6.93], [121.2, -4.27, 34.95, "Ge 4.32", 6.48, 8.31], [162.3, null, null, null, 4.94, 9.32], [540.3, null, null, null, 3.45, 5.96]]}}, "the_hardest_collision": {"about": "The step with the greatest force on the projectile, before anything had left. Its potential energy counts from the slab at rest and the projectile far away, and is a single point in each method on r²SCAN's structures. ", "fs": 42.9, "depth_Å": -0.51, "nearest_atom": "Si", "distance_Å": 1.63, "r²SCAN_force_eV_per_Å": 26.6, "the_projectile's_kinetic_energy_eV": 35.87, "potential_energy_eV": {"r²SCAN": 10.73, "r²SCAN+rVV10": 10.57, "PBEsol": 10.11, "RPBE": 11.41}, "the_methods'_spread": "1.30 eV, which is 3% of the impact's energy"}, "afterwards": {"about": "The slab was relaxed in r²SCAN to forces of 0.06 eV/Å, which can leave a few tenths of an eV of strain. The lasting energy is that of this slab, and of each atom or group that was taken out, relaxed and at rest, over the untouched slab's and the free projectile's. The other methods' are single points on r²SCAN's structures. One k-point couples the damage to its periodic images, so each method's value includes +0.51 eV, by which a shifted 2×2 mesh changes r²SCAN's on the same structures. Each atom's places are those of its periodic image that began nearest the first contact, which needn't be the one that was pushed.", "lasting_energy_eV (negative is downhill)": {"r²SCAN": 2.85, "r²SCAN+rVV10": 2.8, "PBEsol": 2.45, "RPBE": 2.59}, "methods_on_its_sign": "they agree", "starting_places_with_no_like_atom_within_1_Å": "1 Ge and 1 Si", "the_furthest_moves_of_over_1_Å": ["Ge from -5.33 -0.61 -0.01 to -6.69 1.20 0.18", "Si from -3.51 -1.97 -0.94 to -4.36 -1.42 -2.14"]}, "starting_structure": {"about": "36 atoms at and beneath the first contact, relaxed in r²SCAN. All places are in Cartesian Å, with x and y from the aim, and z from the host's top. The line of flight crosses x = y = 0 at z = 1.96.", "cell": [[11.067, 11.067, 0.0], [-11.067, 11.067, 0.0], [0.0, 0.0, 23.5]], "r²SCAN_gap_on_these_k-points_eV": 0.59, "atoms": ["Ge -0.47 0.65 0.00", "Ge 5.74 -0.61 -0.01", "Ge -5.33 -0.61 -0.01", "Ge 5.10 -4.85 -0.06", "Ge 0.20 5.04 -0.07", "Ge 0.20 -6.02 -0.07", "Si 2.00 3.64 -0.92", "Si -3.51 -1.97 -0.94", "Si -2.26 2.05 -0.95", "Si 3.27 -3.50 -0.97", "Ge -4.41 1.23 -1.45", "Ge 6.66 1.23 -1.45", "Ge -1.35 -1.20 -1.46", "Ge 4.16 4.36 -1.48", "Si 1.19 -4.32 -1.54", "Si 1.19 6.74 -1.54", "Ge 1.24 1.53 -1.72", "Si 4.11 -1.46 -1.75", "Si -1.43 4.09 -1.74", "Si -4.31 -4.00 -1.75", "Ge -0.06 -2.76 -2.89", "Ge 5.37 2.75 -2.92", "Si 2.69 0.03 -2.97", "Ge -2.88 0.03 -3.10", "Ge 2.64 5.56 -3.13", "Ge 2.64 -5.50 -3.13", "Si -0.13 2.80 -3.23", "Si 5.42 -2.75 -3.23", "Si 1.32 -1.35 -4.30", "Ge -1.52 -4.12 -4.38", "Si 4.00 1.40 -4.41", "Si -1.47 1.39 -4.48", "Ge 1.24 4.17 -4.58", "Ge -0.07 -0.02 -5.75", "Ge 2.66 -2.71 -5.78", "Si 2.70 2.79 -5.85"]}, "run_times": ["r²SCAN relaxation in VASP (144 atoms): 4,425 s on 32 vCPUs (AMD EPYC).", "single points of a free atom or molecule in VASP, in several spin states (r²SCAN) (1 atoms): 32 s on 16 vCPUs (AMD EPYC).", "a leg of a r²SCAN trajectory in VASP, 10 runs (145 atoms): 759 to 8,435 s each on 32 vCPUs (AMD EPYC, Intel Xeon).", "r²SCAN relaxation in VASP, after an impact, 2 runs (144 atoms): 2,197 to 4,756 s each on 32 vCPUs (AMD EPYC).", "single points in VASP (r²SCAN, r²SCAN+rVV10, PBEsol, RPBE), 3 runs (144 to 145 atoms): 600 to 1,728 s each on 32 vCPUs (AMD EPYC, Intel Xeon).", "single points of a free atom or molecule in VASP, in several spin states (r²SCAN, r²SCAN+rVV10, PBEsol, RPBE) (1 atoms): 54 s on 16 vCPUs (AMD EPYC).", "single point in VASP (r²SCAN), 2 runs (144 atoms): 846 to 2,710 s each on 32 vCPUs (AMD EPYC).", "r²SCAN single point in VASP, with Bader's charges by critic2 (144 atoms): 305 s on 32 vCPUs (AMD EPYC)."]}